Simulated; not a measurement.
{"formula": "La2Au7Al3", "space_group": "P2/m", "property": "orbital make-up of the electronic states", "method": {"name": "r²SCAN, with Löwdin's projections of the states", "program": "our DFT code", "known_error": "In our tests on 61 crystals, our DFT code and VASP agreed within 0.05 eV on a centre and 1 point on a share nine times in ten, but another choice of orbitals often changes a share by 10 to 60% of itself, and typically moves a centre by 0.1 eV, or by 0.3 for an early metal's d and 0.7 for a metal's p."}, "notes": ["Our DFT code projects the states on free atoms' orbitals, made orthogonal by Löwdin's method, and our own script averages over energy, so counts and shares are approximate.", "A shell's centre is the mean energy of the middle 80% of its filled states, over all its element's atoms, and its marks are the means around their 10% and 90% points. Its count includes its share of the bonds, so a formally empty shell has one too.", "Energies are from the Fermi level, and states are counted down to −12 eV, or −17 for La 5d and Al 3p. A shell may have gaps between its marks, so its centre is a mean and needn't be a level. Weight in a distant band can pull a mark far out, and the centre too.", "Densities of states are of both spins, and are converged to about 5%, except beside narrow peaks and in dips. Those at the Fermi level are averaged over about 0.1 eV, so beside a steep edge they take in its tail.", "The rest of the states lies in shells that aren't named, such as most elements' outer s, or in no orbital, as between the atoms. Most metals' empty p shells aren't projected on, so their neighbours' counts and shares take in part of that weight.", "The d shell of La is wide enough to take in part of the neighbours' states, so its weight in the filled states and at the Fermi level can be too high.", "The f shell of La is empty in the free atom, so its count is mixed in from other states, and its weight in the filled states and at the Fermi level depends much on the projection.", "These states are calculated without spin–orbit coupling, which would split Au 5d."], "structure": {"cell": {"a": 5.796, "b": 4.481, "c": 9.337, "beta": 91.08}, "sites": [["La", "2m", 0.2324, 0, 0.7522], ["Au", "1b", 0, 0.5, 0], ["Au", "1e", 0.5, 0.5, 0], ["Au", "1f", 0, 0.5, 0.5], ["Au", "2m", 0.2605, 0, 0.1], ["Au", "2m", 0.2856, 0, 0.4112], ["Al", "1h", 0.5, 0.5, 0.5], ["Al", "2n", 0.2379, 0.5, 0.2482]], "relaxed_in": "r²SCAN", "starting_structure": "a guess, made by putting other elements into another crystal's structure, and relaxing or resizing it with learned potentials"}, "values": {"filled_shells": {"La 5d": {"electrons_per_atom": 2.2, "centre_eV": -2.73, "lower_mark_eV": -6.8, "upper_mark_eV": -0.3}, "La 4f": {"electrons_per_atom": 0.2, "centre_eV": -2.43, "lower_mark_eV": -6.0, "upper_mark_eV": -0.2}, "Au 5d": {"electrons_per_atom": 9.6, "centre_eV": -5.08, "lower_mark_eV": -6.6, "upper_mark_eV": -3.4}, "Al 3p": {"electrons_per_atom": 2.5, "centre_eV": -3.63, "lower_mark_eV": -7.6, "upper_mark_eV": -0.5}}, "states_at_the_fermi_level_per_eV_per_atom": 0.44, "mean_states_per_eV_per_atom_in_ranges_from_the_fermi_level": {"−1.5 to 0 eV": 0.43, "−0.3 to 0 eV": 0.43, "0 to 0.3 eV": 0.46, "0 to 1.5 eV": 0.38}, "shares_at_the_fermi_level_percent": {"La 5d": 32, "Al 3p": 26, "Au 5d": 13, "La 4f": 4, "the rest": 26}, "states_at_the_fermi_level_per_eV_per_atom_of_its_element": {"La 5d": 0.84, "La 4f": 0.11, "Au 5d": 0.096, "Al 3p": 0.46}}, "ground_state": {"method": "r²SCAN", "program": "our DFT code", "energy_above_hull_meV_per_atom": 58, "magnetic_order": "none"}, "repeats": [{"of": "the analysis of the shells", "report": ["Our own script projected VASP's r²SCAN states of our DFT code's structure on free atoms' orbitals, made orthogonal by Löwdin's method, so counts and shares are approximate.", "Filled states per atom, of the shells that this analysis covers, with their centre, and in brackets their mean energies around the 10% and the 90% mark: La 5d, 2.2 electrons at −2.73 eV (−6.79 to −0.28); La 4f, 0.2 electrons at −2.49 eV (−6.07 to −0.18); Au 5d, 9.6 electrons at −5.10 eV (−6.64 to −3.44); Al 3p, 2.5 electrons at −3.63 eV (−7.58 to −0.49).", "Energies are from the Fermi level, and states are counted down to −12 eV, or −17 for La 5d and Al 3p. A shell may have gaps between its marks, and a little weight in a distant band can pull either one far out. The d shell of La is wide enough to take in part of its neighbours' states, so its count can be too high. The f shell of La is empty in the free atom, so what is counted in it is mixed in from other states, and depends much on the projection."]}, {"of": "the analysis of the Fermi level", "report": ["Our own script projected VASP's r²SCAN states of our DFT code's structure on free atoms' orbitals, made orthogonal by Löwdin's method, so counts and shares are approximate.", "States at the Fermi level, per eV and per atom of each element: La 5d 0.829, La 4f 0.112, Au 5d 0.091 and Al 3p 0.451. So the states there are 32% La 5d, 4% La 4f, 12% Au 5d, 26% Al 3p and 25% in other orbitals. The d shell of La is wide enough to take in part of its neighbours' states, so its share can be too high. The f shell of La is empty in the free atom, so its share depends much on the projection.", "All the states, of both spins, per eV and atom: 0.432 at the Fermi level. Below it they average 0.425 over 0.3 eV and 0.433 over 1.5 eV, and above it 0.463 and 0.385.", "Within 1.5 eV of the Fermi level, and averaged over about 0.1 eV, that density is highest (0.51) at −0.80 eV. It is lowest (0.31) at +1.20 eV."]}], "notes_on_the_results": {"notes": ["Within 1.5 eV of the Fermi level the density of states, per eV and atom and averaged over about 0.1 eV, is highest (0.51) at −0.80 eV. Within 1.5 eV of the Fermi level it is lowest (0.30) at +1.20 eV."]}, "run_times": {"this_property": ["Our DFT code, r²SCAN single point with density of states (12 atoms, 192 k-points, 1,260-point k-mesh for the density of states): 60 s on 16 vCPUs (Intel Xeon)."]}}